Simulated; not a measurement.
{"material": "F-43m GaP(100) on P-4m2 AlInAs₂(001) [zincblende (100)]", "family": "junctions of semiconductors and insulators", "design": {"substrate": "AlInAs2", "film": "GaP", "fit": 1}, "method": "One abrupt interface between two stoichiometric slabs in vacuum, at 0 K, with the film strained to the substrate. Indices are on the axes of each space group's standard setting. Each crystal was relaxed beforehand in r²SCAN+rVV10 in VASP. The learned potential PET-MAD ranked its faces and endings, and with D3 chose the arrangement, and but for magnetic metals and some other magnets set the film's thinning and inner displacements and each slab's far face, which DFT holds as they are. r²SCAN+rVV10 in our DFT code (PAW, 480 eV, dipole correction) relaxed up to 6 Å on each side of the interface, and the same atoms of each slab alone, for up to three pairs of endings. The values are those of the pair with the highest work of separation less the cost of its two cuts, which is the potential's less what the bare slabs gain in DFT. A further search with PET-MAD and D3 then tried AlInAs₂(001) with endings that keep alternate atoms of a plane, as on a chessboard. Its best pair of endings was relaxed in the same way, with its next if that was within 0.5 J/m², unless the potential put them over 1.5 J/m² behind the first search's best. They're ranked against single points of the first search's leading pair on that build, whose relaxed bare film they use where they share it. In that ranking the cuts' costs are from the bare slabs' DFT energies, with the potential's allowance for one face of a slab having relaxed more than the other. Any lead of under 0.4 J/m² then counts as a tie, as does one against a further pair that rests on the cost of a slab whose two faces are unlike. Band edges are those of the unstrained bulk crystals in HSE06, plus any spin–orbit shift, lined up by the atoms' potentials in each slab's middle, and followed to the interface along any field there. The spin–orbit shifts of AlInAs₂ and GaP are from r²SCAN in VASP.", "check_against_measurements": {"summary": "The valence offsets were compared with published measurements on 103 pairs, whatever face was measured, and the conduction offsets on 40, many of them derived from measured gaps. They were 0.91 and 0.93 eV off (root mean square). Half of the valence offsets were within 0.38 eV, but 19 missed by over 1 eV, and the worst by 3.9 eV. Sorted afterwards, those with a face that is said to be made neutral by a partly filled plane, or with a warning of a field, did no better than predicting no change, and those with a gap of over 6 eV were about 1.2 eV off. The work and the dipole are unchecked. About a fifth of the library was added after this comparison: most of its magnets, ordered alloys and semimetals, every crystal of over 24 atoms, and those with Pr, Nd or a noble gas.", "properties": {"valence offset": {"bar": "missed, with a mean error in a change of 0.92 eV, against a bar of 0.35 and 1.76 for predicting no change", "least_change_taken_as_resolved": "0.95 eV"}, "conduction offset": {"bar": "missed, with a mean error in a change of 0.70 eV, against a bar of 0.35 and 1.42 for predicting no change", "least_change_taken_as_resolved": "0.95 eV"}}}, "known_limit": "Our DFT code often warns that a k-mesh, which is shifted off Γ, lacks the crystal's symmetry. For 107 bulk crystals with that warning, the HSE06 gaps were within 0.1 eV of VASP's. Its effect on the slabs is untested.", "warnings": ["Under this face, AlInAs₂'s ordered cell has planes with unlike shares of In and Al, where a random alloy's are alike. So its bare levels and the values belong to this ordering and ending, and needn't be the alloy's.", "AlInAs₂ is a small ordered cell, which stands for a crystal whose mixed atoms are usually disordered. Its gap and band edges may differ from a random one's by a few tenths of an eV.", "Nothing tests how far the two crystals would react in time, or whether this interface could be grown. Other faces, endings or oxygen contents can give very different values."], "caution": "Some of these results are doubtful; see the notes after them.", "substrate": {"formula": "AlInAs2", "space_group": "P-4m2", "lattice_lengths_A": [4.14, 4.14, 5.898], "face": "(001)", "cells_in_the_ending": 2, "outer_planes_before_relaxing": "Al, As₂ at 1.3 Å, In₂ at 2.9 Å", "on_the_relaxed_bare_face": "each element's outermost atom lies at a depth of 0.0 Å for As, 0.0 Å for Al and 1.7 Å for In", "hse06_gap_eV": 1.4, "r2scan_rvv10_gap_without_spin_orbit_coupling_eV": 1.22, "spin_orbit_coupling_included": true, "bare_ionisation_energy_eV": 5.15, "bare_electron_affinity_eV": 3.76}, "film": {"formula": "GaP", "space_group": "F-43m", "lattice_lengths_A": [5.434, 5.434, 5.434], "face": "(100)", "cells_in_the_ending": 2, "outer_planes_before_relaxing": "Ga, P₂ at 1.4 Å, Ga₂ at 2.7 Å", "on_the_relaxed_bare_face": "each element's outermost atom lies at a depth of 0.0 Å for Ga and 0.2 Å for P", "note": "The lattice lengths are the unstrained crystal's, and the bare levels the strained film's.", "hse06_gap_eV": 2.21, "r2scan_rvv10_gap_without_spin_orbit_coupling_eV": 1.79, "spin_orbit_coupling_included": true, "bare_ionisation_energy_eV": null, "bare_electron_affinity_eV": null}, "fit": "10 cells of GaP(100) on 8 of AlInAs₂(001), in 137.1 Å² and 268 atoms; the film is strained by −3.6% and −3.6% in the plane and +3.4% along its normal", "values": {"valence_offset_eV": -0.01, "conduction_offset_eV": 0.8, "work_of_separation_J_per_m2": null, "shortest_distance_across_A": 2.33, "interface_dipole_eV": null, "alignment": "between types I and II, as the two valence edges are nearly level"}, "standard_errors": {"work_of_separation_J_per_m2": null, "valence_offset_eV": 0.04, "conduction_offset_eV": 0.04, "interface_dipole_eV": null, "shortest_distance_across_A": 0.01}, "definitions": {"valence_offset_eV": "The film's valence edge less the substrate's.", "conduction_offset_eV": "The film's conduction edge less the substrate's.", "work_of_separation_J_per_m2": "The energy to part the interface into two relaxed slabs, with the film still strained.", "shortest_distance_across_A": "The shortest distance between an atom of the substrate and one of the film.", "interface_dipole_eV": "How far joining raises the film's levels against the substrate's, from where a common vacuum level puts them.", "standard_errors": "Rough allowances for tied endings, a field in a slab, charge in r²SCAN's bands or a semimetal's gap on the k-mesh. They aren't statistical, and leave out the method's own error."}, "search": ["the learned potential PET-MAD, with D3's dispersion, relaxed 32 placings of 2 pairs of endings in its first search and 96 more in its further one, and has a work of separation of 1.62 J/m² for the reported placing", "AlInAs₂(001) is made neutral by a partly filled outer plane, and ends, before relaxing and in 2 cells of its face, in Al, As₂ at 1.3 Å, In₂ at 2.9 Å", "GaP(100) is made neutral by a partly filled outer plane, and ends, before relaxing and in 2 cells of its face, in Ga, P₂ at 1.4 Å, Ga₂ at 2.7 Å", "AlInAs₂'s indices are on its ordered cell's axes, and its (001) is the (100) face of its parent zincblende"], "other_endings": null, "bonding": "shortest distance across 2.33 Å (P–Al, the film's atom first); contacts within 1.17 times their covalent radii and 0.7 Å of both atoms' shortest: P–Al 5.8 per nm² at 2.33–2.49 Å, Ga–As 5.8 per nm² at 2.35–2.70 Å, Ga–Al 0.7 per nm² at 2.60 Å", "structure": {"cell_A": [[8.28, 8.28, 0.0], [-8.28, 8.28, 0.0], [0.0, 0.0, 56.0]], "symbols": "Al As As In In As As Al Al As As In In As As Al Al As As In In As As Al Al As As In In As As Al Al As As In In As As Al Al As As In In As As Al Al As As In In As As Al Al As As In In As As Al Al As As In In As As Al Al As As In In As As Al Al As As In In As As Al Al As As In In As As Al Al As As In In As As Al Al As As In In As As Al Al As As In In As As Al Al As As In In As As Al Ga P P Ga Ga P P Ga Ga P P Ga Ga P P Ga Ga P P Ga Ga P P Ga Ga P P Ga Ga P P Ga Ga P P Ga Ga P P Ga Ga P P Ga Ga P P Ga Ga P P Ga Ga P P Ga Ga P P Ga Ga P P Ga Ga P P Ga Ga P P Ga Ga P P Ga Ga P P Ga Ga P P Ga Ga P P Ga Ga P P Ga Ga P P Ga Ga P P Ga Ga P P Ga Ga P P Ga Ga P P Ga Ga P P Ga Ga P P Ga Ga P P Ga Ga P P Ga Ga P P Ga Ga P P Ga Ga P P Ga", "substrate_atoms": 128, "positions_from_the_learned_potential_A": [[-6.21, 10.35, 7.49], [2.07, 4.37, 7.48], [-2.07, 3.9, 7.48], [8.28, 8.28, 9.16], [-0.0, 4.14, 9.16], [0.0, 6.21, 10.78], [-0.0, 2.07, 10.78], [2.07, 2.07, 12.12], [2.07, 6.21, 12.12], [2.07, 4.14, 13.46], [-2.07, 4.14, 13.46], [0.0, 0.0, 15.06], [0.0, 4.14, 15.06], [0.0, 6.21, 16.67], [0.0, 2.07, 16.67], [2.07, 2.07, 18.01], [2.07, 6.21, 18.01], [2.07, 4.14, 19.36], [-2.07, 4.14, 19.36], [0.0, 0.0, 20.96], [0.0, 4.14, 20.96], [0.0, 6.21, 22.56], [0.0, 2.07, 22.56], [2.07, 2.07, 23.91], [2.07, 6.21, 23.91], [2.1, 4.15, 25.28], [-2.11, 4.15, 25.32], [-0.07, 0.34, 26.9], [-0.01, 4.37, 26.89], [-0.49, 6.64, 28.5], [0.61, 2.38, 28.52], [2.94, 10.0, 29.84], [-2.07, 6.21, 7.49], [-2.07, 8.51, 7.48], [-6.21, 8.04, 7.48], [4.14, 12.42, 9.16], [-4.14, 8.28, 9.16], [-4.14, 10.35, 10.78], [-4.14, 6.21, 10.78], [-2.07, 6.21, 12.12], [-2.07, 10.35, 12.12], [-2.07, 8.28, 13.46], [-6.21, 8.28, 13.46], [-4.14, 4.14, 15.06], [-4.14, 8.28, 15.06], [-4.14, 10.35, 16.67], [-4.14, 6.21, 16.67], [-2.07, 6.21, 18.01], [-2.07, 10.35, 18.01], [-2.07, 8.28, 19.36], [-6.21, 8.28, 19.36], [-4.14, 4.14, 20.96], [-4.14, 8.28, 20.96], [-4.14, 10.35, 22.56], [-4.14, 6.21, 22.56], [-2.07, 6.21, 23.91], [-2.07, 10.35, 23.91], [-2.11, 8.28, 25.27], [-6.27, 8.26, 25.29], [4.04, 12.07, 26.9], [-4.22, 7.92, 26.88], [-3.54, 9.85, 28.49], [-4.74, 5.82, 28.53], [-2.1, 8.12, 29.87], [-2.07, 14.49, 7.49], [6.21, 8.51, 7.48], [2.07, 8.04, 7.48], [4.14, 4.14, 9.16], [4.14, 8.28, 9.16], [4.14, 10.35, 10.78], [4.14, 6.21, 10.78], [6.21, 6.21, 12.12], [6.21, 10.35, 12.12], [6.21, 8.28, 13.46], [2.07, 8.28, 13.46], [4.14, 4.14, 15.06], [4.14, 8.28, 15.06], [4.14, 10.35, 16.67], [4.14, 6.21, 16.67], [6.21, 6.21, 18.01], [6.21, 10.35, 18.01], [6.21, 8.28, 19.36], [2.07, 8.28, 19.36], [4.14, 4.14, 20.96], [4.14, 8.28, 20.96], [4.14, 10.35, 22.56], [4.14, 6.21, 22.56], [6.21, 6.21, 23.91], [6.21, 10.35, 23.91], [6.21, 8.28, 25.22], [2.02, 8.29, 25.2], [-4.08, 12.18, 26.93], [4.07, 8.15, 26.76], [4.83, 10.02, 28.36], [3.55, 6.06, 28.37], [-1.1, 3.04, 30.13], [2.07, 10.35, 7.49], [2.07, 12.65, 7.48], [-2.07, 12.18, 7.48], [-0.0, 8.28, 9.16], [-0.0, 12.42, 9.16], [0.0, 14.49, 10.78], [-0.0, 10.35, 10.78], [2.07, 10.35, 12.12], [-6.21, 6.21, 12.12], [2.07, 12.42, 13.46], [-2.07, 12.42, 13.46], [0.0, 8.28, 15.06], [0.0, 12.42, 15.06], [0.0, 14.49, 16.67], [-0.0, 10.35, 16.67], [2.07, 10.35, 18.01], [-6.21, 6.21, 18.01], [2.07, 12.42, 19.36], [-2.07, 12.42, 19.36], [0.0, 8.28, 20.96], [0.0, 12.42, 20.96], [0.0, 14.49, 22.56], [-0.0, 10.35, 22.56], [2.07, 10.35, 23.91], [-6.21, 6.21, 23.91], [2.09, 12.42, 25.19], [-2.03, 12.4, 25.32], [0.01, 8.53, 26.83], [0.1, 12.67, 26.86], [-0.43, 14.78, 28.44], [0.88, 10.61, 28.37], [1.53, 14.7, 29.91], [-4.55, 7.25, 48.52], [-2.62, 6.29, 48.35], [3.45, 11.54, 48.35], [-2.07, 8.09, 46.87], [-3.72, 4.78, 46.87], [-5.38, 5.61, 45.44], [-2.07, 3.94, 45.44], [5.38, 10.57, 44.04], [-1.24, 5.61, 44.06], [-2.9, 6.43, 42.64], [3.73, 11.4, 42.64], [-0.41, 3.12, 41.24], [-3.72, 4.78, 41.24], [-5.38, 5.6, 39.83], [-2.07, 3.95, 39.83], [-4.55, 7.26, 38.43], [-1.24, 5.6, 38.43], [-2.9, 6.43, 37.03], [3.73, 11.4, 37.03], [-0.43, 3.13, 35.59], [-3.7, 4.78, 35.59], [-5.36, 5.7, 34.23], [-2.07, 3.94, 34.14], [5.35, 10.49, 32.76], [2.13, 12.28, 32.9], [-2.84, 6.55, 31.46], [3.7, 11.53, 31.42], [-3.13, 4.66, 30.1], [2.07, 3.94, 48.52], [-4.27, 11.26, 48.35], [-6.48, 8.22, 48.35], [4.56, 4.78, 46.87], [-5.38, 9.74, 46.87], [1.25, 2.3, 45.44], [-3.73, 8.91, 45.44], [-4.55, 7.26, 44.04], [-2.9, 10.57, 44.06], [-4.55, 11.4, 42.64], [-6.21, 8.09, 42.64], [-2.07, 8.09, 41.24], [-5.38, 9.74, 41.24], [1.24, 2.29, 39.83], [-3.72, 8.92, 39.83], [2.07, 3.95, 38.43], [-2.9, 10.57, 38.43], [-4.55, 11.4, 37.03], [-6.21, 8.09, 37.03], [-2.07, 8.1, 35.6], [-5.42, 9.76, 35.62], [1.21, 2.26, 34.18], [-3.75, 8.95, 34.23], [-4.57, 7.36, 32.76], [0.28, 0.69, 32.68], [-4.33, 11.91, 31.53], [-6.18, 8.31, 31.28], [-5.5, 10.17, 29.84], [-1.24, 13.88, 48.52], [0.69, 12.92, 48.35], [-1.51, 9.88, 48.35], [1.24, 14.71, 46.87], [-0.41, 11.4, 46.87], [-2.06, 12.24, 45.44], [1.24, 10.56, 45.44], [0.42, 8.92, 44.04], [2.07, 12.23, 44.06], [0.42, 13.06, 42.64], [-1.24, 9.74, 42.64], [2.9, 9.74, 41.24], [-0.41, 11.4, 41.24], [-2.07, 12.23, 39.83], [1.24, 10.57, 39.83], [-1.24, 13.88, 38.43], [2.07, 12.23, 38.43], [0.42, 13.06, 37.03], [-1.24, 9.74, 37.03], [2.92, 9.72, 35.63], [-0.34, 11.35, 35.67], [-2.0, 12.17, 34.33], [1.29, 10.57, 34.22], [0.52, 8.88, 32.81], [-2.89, 10.62, 32.88], [0.51, 13.16, 31.45], [-1.26, 9.67, 31.49], [-0.16, 11.26, 30.35], [5.38, 10.57, 48.52], [-0.96, 1.33, 48.35], [5.11, 6.57, 48.35], [-0.41, 3.12, 46.87], [6.21, 8.09, 46.87], [4.56, 8.93, 45.44], [-0.42, 15.53, 45.44], [-1.24, 13.88, 44.04], [0.42, 0.64, 44.06], [-1.24, 1.46, 42.64], [5.38, 6.43, 42.64], [1.24, 14.71, 41.24], [6.21, 8.09, 41.24], [4.56, 8.92, 39.83], [-0.41, 15.54, 39.83], [5.38, 10.57, 38.43], [0.42, 0.64, 38.43], [-1.24, 1.46, 37.03], [5.38, 6.43, 37.03], [1.23, 14.73, 35.62], [6.22, 8.08, 35.61], [4.54, 8.87, 34.21], [-0.41, 15.55, 34.18], [-1.22, 13.79, 32.91], [3.68, 7.22, 32.8], [6.74, 9.35, 31.31], [5.08, 5.65, 31.62], [5.64, 6.36, 29.48], [0.42, 8.91, 48.52], [2.35, 7.95, 48.35], [0.14, 4.91, 48.35], [2.9, 9.74, 46.87], [1.24, 6.43, 46.87], [-0.41, 7.27, 45.44], [2.9, 5.59, 45.44], [2.07, 3.95, 44.04], [3.73, 7.26, 44.06], [2.07, 8.09, 42.64], [0.42, 4.78, 42.64], [4.56, 4.78, 41.24], [1.24, 6.43, 41.24], [-0.41, 7.26, 39.83], [2.9, 5.6, 39.83], [0.42, 8.92, 38.43], [3.73, 7.26, 38.43], [2.07, 8.09, 37.03], [0.42, 4.78, 37.03], [4.56, 4.78, 35.63], [1.23, 6.45, 35.68], [-0.37, 7.27, 34.24], [2.86, 5.64, 34.29], [2.06, 3.99, 32.89], [-1.16, 5.65, 32.8], [2.17, 8.15, 31.25], [0.42, 4.63, 31.37], [1.37, 6.33, 30.02]], "relaxed_positions_A": [[-6.21, 10.35, 7.49], [2.07, 4.37, 7.48], [-2.07, 3.9, 7.48], [8.28, 8.28, 9.16], [-0.0, 4.14, 9.16], [0.0, 6.21, 10.78], [-0.0, 2.07, 10.78], [2.07, 2.07, 12.12], [2.07, 6.21, 12.12], [2.07, 4.14, 13.46], [-2.07, 4.14, 13.46], [0.0, 0.0, 15.06], [0.0, 4.14, 15.06], [0.0, 6.21, 16.67], [0.0, 2.07, 16.67], [2.07, 2.07, 18.01], [2.07, 6.21, 18.01], [2.07, 4.14, 19.36], [-2.07, 4.14, 19.36], [0.0, 0.0, 20.96], [0.0, 4.14, 20.96], [0.0, 6.21, 22.56], [0.0, 2.07, 22.56], [2.07, 2.07, 23.91], [2.07, 6.21, 23.91], [2.11, 4.15, 25.28], [-2.11, 4.15, 25.33], [-0.08, 0.34, 26.9], [-0.0, 4.37, 26.89], [-0.5, 6.62, 28.5], [0.64, 2.39, 28.52], [2.93, 9.98, 29.85], [-2.07, 6.21, 7.49], [-2.07, 8.51, 7.48], [-6.21, 8.04, 7.48], [4.14, 12.42, 9.16], [-4.14, 8.28, 9.16], [-4.14, 10.35, 10.78], [-4.14, 6.21, 10.78], [-2.07, 6.21, 12.12], [-2.07, 10.35, 12.12], [-2.07, 8.28, 13.46], [-6.21, 8.28, 13.46], [-4.14, 4.14, 15.06], [-4.14, 8.28, 15.06], [-4.14, 10.35, 16.67], [-4.14, 6.21, 16.67], [-2.07, 6.21, 18.01], [-2.07, 10.35, 18.01], [-2.07, 8.28, 19.36], [-6.21, 8.28, 19.36], [-4.14, 4.14, 20.96], [-4.14, 8.28, 20.96], [-4.14, 10.35, 22.56], [-4.14, 6.21, 22.56], [-2.07, 6.21, 23.91], [-2.07, 10.35, 23.91], [-2.12, 8.28, 25.27], [-6.27, 8.27, 25.29], [4.03, 12.05, 26.91], [-4.22, 7.93, 26.89], [-3.52, 9.86, 28.5], [-4.73, 5.83, 28.52], [-2.08, 8.11, 29.88], [-2.07, 14.49, 7.49], [6.21, 8.51, 7.48], [2.07, 8.04, 7.48], [4.14, 4.14, 9.16], [4.14, 8.28, 9.16], [4.14, 10.35, 10.78], [4.14, 6.21, 10.78], [6.21, 6.21, 12.12], [6.21, 10.35, 12.12], [6.21, 8.28, 13.46], [2.07, 8.28, 13.46], [4.14, 4.14, 15.06], [4.14, 8.28, 15.06], [4.14, 10.35, 16.67], [4.14, 6.21, 16.67], [6.21, 6.21, 18.01], [6.21, 10.35, 18.01], [6.21, 8.28, 19.36], [2.07, 8.28, 19.36], [4.14, 4.14, 20.96], [4.14, 8.28, 20.96], [4.14, 10.35, 22.56], [4.14, 6.21, 22.56], [6.21, 6.21, 23.91], [6.21, 10.35, 23.91], [6.2, 8.28, 25.22], [2.0, 8.29, 25.19], [-4.09, 12.19, 26.94], [4.05, 8.16, 26.74], [4.84, 10.0, 28.36], [3.53, 6.06, 28.36], [-1.06, 3.06, 30.16], [2.07, 10.35, 7.49], [2.07, 12.65, 7.48], [-2.07, 12.18, 7.48], [-0.0, 8.28, 9.16], [-0.0, 12.42, 9.16], [0.0, 14.49, 10.78], [-0.0, 10.35, 10.78], [2.07, 10.35, 12.12], [-6.21, 6.21, 12.12], [2.07, 12.42, 13.46], [-2.07, 12.42, 13.46], [0.0, 8.28, 15.06], [0.0, 12.42, 15.06], [0.0, 14.49, 16.67], [0.0, 10.35, 16.67], [2.07, 10.35, 18.01], [-6.21, 6.21, 18.01], [2.07, 12.42, 19.36], [-2.07, 12.42, 19.36], [0.0, 8.28, 20.96], [0.0, 12.42, 20.96], [0.0, 14.49, 22.56], [0.0, 10.35, 22.56], [2.07, 10.35, 23.91], [-6.21, 6.21, 23.91], [2.09, 12.42, 25.19], [-2.03, 12.4, 25.32], [-0.0, 8.53, 26.85], [0.1, 12.67, 26.87], [-0.42, 14.78, 28.44], [0.88, 10.6, 28.36], [1.54, 14.71, 29.92], [-4.55, 7.25, 48.53], [-2.61, 6.29, 48.36], [3.46, 11.54, 48.36], [-2.06, 8.09, 46.88], [-3.72, 4.78, 46.88], [-5.37, 5.61, 45.45], [-2.07, 3.94, 45.45], [5.39, 10.57, 44.05], [-1.23, 5.61, 44.06], [-2.89, 6.43, 42.65], [3.73, 11.4, 42.65], [-0.41, 3.12, 41.25], [-3.72, 4.78, 41.25], [-5.37, 5.6, 39.84], [-2.06, 3.95, 39.84], [-4.54, 7.26, 38.44], [-1.23, 5.6, 38.44], [-2.89, 6.43, 37.03], [3.73, 11.4, 37.03], [-0.43, 3.13, 35.6], [-3.7, 4.78, 35.6], [-5.36, 5.7, 34.23], [-2.07, 3.93, 34.14], [5.34, 10.48, 32.76], [2.13, 12.28, 32.91], [-2.83, 6.55, 31.46], [3.7, 11.53, 31.42], [-3.12, 4.65, 30.12], [2.08, 3.94, 48.53], [-4.27, 11.26, 48.36], [-6.47, 8.22, 48.36], [4.56, 4.78, 46.88], [-5.37, 9.74, 46.88], [1.26, 2.3, 45.45], [-3.72, 8.91, 45.45], [-4.54, 7.26, 44.05], [-2.89, 10.57, 44.06], [-4.54, 11.4, 42.65], [-6.2, 8.09, 42.65], [-2.06, 8.09, 41.25], [-5.37, 9.74, 41.25], [1.25, 2.29, 39.84], [-3.72, 8.92, 39.84], [2.08, 3.95, 38.44], [-2.89, 10.57, 38.44], [-4.54, 11.4, 37.03], [-6.2, 8.09, 37.03], [-2.07, 8.1, 35.61], [-5.41, 9.75, 35.63], [1.22, 2.25, 34.19], [-3.75, 8.95, 34.23], [-4.57, 7.36, 32.76], [0.28, 0.69, 32.67], [-4.33, 11.9, 31.53], [-6.18, 8.33, 31.28], [-5.48, 10.17, 29.86], [-1.23, 13.88, 48.53], [0.7, 12.92, 48.36], [-1.51, 9.88, 48.36], [1.25, 14.71, 46.88], [-0.41, 11.4, 46.88], [-2.06, 12.24, 45.45], [1.25, 10.56, 45.45], [0.42, 8.92, 44.05], [2.08, 12.23, 44.06], [0.42, 13.06, 42.65], [-1.23, 9.74, 42.65], [2.91, 9.74, 41.25], [-0.41, 11.4, 41.25], [-2.06, 12.23, 39.84], [1.25, 10.57, 39.84], [-1.23, 13.88, 38.44], [2.08, 12.23, 38.44], [0.42, 13.06, 37.03], [-1.23, 9.74, 37.03], [2.93, 9.72, 35.64], [-0.34, 11.35, 35.68], [-1.99, 12.17, 34.33], [1.29, 10.57, 34.22], [0.52, 8.88, 32.81], [-2.9, 10.62, 32.88], [0.52, 13.17, 31.45], [-1.26, 9.66, 31.49], [-0.18, 11.28, 30.34], [5.39, 10.57, 48.53], [-0.96, 1.33, 48.36], [5.12, 6.57, 48.36], [-0.41, 3.12, 46.88], [6.22, 8.09, 46.88], [4.57, 8.93, 45.45], [-0.41, 15.53, 45.45], [-1.23, 13.88, 44.05], [0.42, 0.64, 44.06], [-1.23, 1.46, 42.65], [5.39, 6.43, 42.65], [1.25, 14.71, 41.25], [6.22, 8.09, 41.25], [4.56, 8.92, 39.84], [-0.41, 15.54, 39.84], [5.39, 10.57, 38.44], [0.42, 0.64, 38.44], [-1.23, 1.46, 37.03], [5.39, 6.43, 37.03], [1.23, 14.73, 35.62], [6.22, 8.08, 35.62], [4.54, 8.86, 34.22], [-0.41, 15.56, 34.18], [-1.22, 13.8, 32.91], [3.69, 7.21, 32.79], [6.73, 9.34, 31.3], [5.08, 5.64, 31.62], [5.63, 6.4, 29.49], [0.42, 8.91, 48.53], [2.36, 7.95, 48.36], [0.15, 4.91, 48.36], [2.91, 9.74, 46.88], [1.25, 6.43, 46.88], [-0.4, 7.27, 45.45], [2.9, 5.6, 45.45], [2.08, 3.95, 44.05], [3.74, 7.26, 44.06], [2.08, 8.09, 42.65], [0.42, 4.78, 42.65], [4.56, 4.78, 41.25], [1.25, 6.43, 41.25], [-0.41, 7.26, 39.84], [2.91, 5.6, 39.84], [0.42, 8.92, 38.44], [3.73, 7.26, 38.44], [2.08, 8.09, 37.03], [0.42, 4.78, 37.03], [4.56, 4.78, 35.64], [1.23, 6.45, 35.68], [-0.36, 7.28, 34.24], [2.86, 5.64, 34.3], [2.06, 3.98, 32.91], [-1.15, 5.65, 32.8], [2.17, 8.15, 31.25], [0.44, 4.63, 31.38], [1.39, 6.32, 30.0]], "largest_force_eV_per_A": 0.018}, "notes_on_the_results": {"warnings": ["AlInAs₂'s bare levels, and so the dipole, are those of its partly filled plane, and may be far from a real surface's. So may the line-up, where the crystals hardly bond.", "GaP's bare levels, and so the dipole, are those of its partly filled plane, and may be far from a real surface's. So may the line-up, where the crystals hardly bond.", "The joined cell has rearranged, moving an atom of Al in AlInAs₂ by 3.9 Å and an atom of Ga in GaP by 1.9 Å, and another search could end elsewhere.", "The crystals have begun to react or mix, and the values include that. These atoms have lost at least half of their shortest bonds to their own crystal, and are bonded to the other: 1 Al of AlInAs₂ (from As to P) and 1 Ga of GaP (from P to As).", "Alone, the slab of AlInAs₂ has rearranged, moving an atom of Al by 1.3 Å. Its bare levels are that slab's, and the work is measured against it.", "Another arrangement ties with the reported one, so its values could have come first.", "The comparison with measurements was made on an earlier build than this pair's runs, and wasn't repeated on theirs."], "why_null": "Values of other_endings, bare_ionisation_energy_eV, bare_electron_affinity_eV, work_of_separation_J_per_m2 and interface_dipole_eV that aren't known to be sound are left out."}, "run_times": ["structure search with the learned potential PET-MAD and D3 (268 atoms): 557 s on 16 vCPUs (Intel Xeon).", "r²SCAN+rVV10 potentials and edges of a bulk crystal in our DFT code, 2 runs (2 to 4 atoms): 3 to 4 s each on 16 vCPUs (AMD EPYC).", "HSE06 band edges of a bulk crystal in our DFT code, 2 runs (2 to 4 atoms): 7 to 8 s each on 16 vCPUs (AMD EPYC, Intel Xeon).", "r²SCAN+rVV10 relaxation of a slab in our DFT code, 5 runs (128 to 268 atoms): 116 to 1,281 s each on 16 vCPUs (AMD EPYC).", "r²SCAN+rVV10 single point of a slab in our DFT code, 5 runs (128 to 268 atoms): 65 to 435 s each on 16 vCPUs (AMD EPYC, Intel Xeon).", "structure search with the learned potential PET-MAD and D3 (268 atoms): 1,082 s on 16 vCPUs (AMD EPYC).", "r²SCAN+rVV10 single point of a slab in our DFT code, 3 runs (268 atoms): 191 to 202 s each on 16 vCPUs (AMD EPYC).", "r²SCAN+rVV10 single point of a slab in our DFT code, 5 runs (128 to 140 atoms): 73 to 134 s each on 8 vCPUs (AMD EPYC, Intel Xeon).", "potentials and band edges of a bulk crystal in our DFT code, in r²SCAN+rVV10, 2 runs (2 to 4 atoms): 5 to 9 s each on 16 vCPUs (Intel Xeon).", "r²SCAN+rVV10 relaxation of a slab in our DFT code, 2 runs (268 atoms): 363 to 1,705 s each on 32 vCPUs (Intel Xeon).", "r²SCAN+rVV10 relaxation of a slab in our DFT code, 3 runs (128 to 140 atoms): 83 to 115 s each on 16 vCPUs (AMD EPYC).", "energies of bare slabs, with their faces cut and relaxed, in the learned potential PET-MAD with D3, 2 runs (128 to 140 atoms): 30 s each on 4 vCPUs (Intel Xeon).", "HSE06 band edges of AlInAs₂, at listed points and over the zone, in our DFT code (4 atoms): 10 s on 16 vCPUs (AMD EPYC).", "HSE06 band edges of GaP, at listed points and over the zone, in our DFT code (2 atoms): 10 s on 16 vCPUs (AMD EPYC)."]}